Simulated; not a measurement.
{"material": "Cmcm CaAg(010) on P4₂/nmc HfO₂(100)", "family": "metals on semiconductors and insulators", "design": {"substrate": "HfO2 P4_2/nmc", "film": "CaAg", "fit": 1}, "method": "One abrupt interface between two stoichiometric slabs in vacuum, at 0 K, with the film strained to the substrate. Each crystal was relaxed beforehand in r²SCAN+rVV10 in VASP. The learned potential PET-MAD ranked its faces and endings, and with D3 chose the arrangement, and but for a ferromagnet set the film's thinning and inner displacements and each slab's far face, which DFT holds as they are. r²SCAN+rVV10 in our DFT code (PAW, 480 eV, dipole correction) relaxed up to 6 Å on each side of the interface, and the same atoms of each slab alone, for up to three pairs of endings. The values are those of the pair with the highest work of separation less what its two cuts cost in the potential. Band edges are those of the unstrained bulk crystals in HSE06, plus any spin–orbit shift from r²SCAN in VASP, lined up by the atoms' potentials in each slab's middle, and followed to the interface along any field there.", "check_against_measurements": {"summary": "The barriers were compared with published measurements on 249 pairs, whatever face was measured and with a pair's two barriers related by its measured gap, and were 0.45 eV off for electrons and 0.53 for holes (root mean square), with the largest misses on wide gaps. Their differences between two substrates under one metal beat predicting none, though for electrons only narrowly without the gaps of over 5 eV, but those between two metals on one substrate didn't: they were 0.44 eV off against 0.38, though 70% of those measured at 0.2 eV or more had the right sign. The works were compared with those of 62 pairs, mostly from liquid drops on ceramics or glass and then raised by 28% (the median by which the solid metals' calculated surface energies exceed their liquids' measured surface tensions), and were 0.76 J/m² too high on average, most of all on nitrides, SiC and diamond, and their differences were worse than predicting none (1.04 against 0.54 J/m²). The dipole is unchecked. Where two metals' barriers were calculated to differ by 0.65 eV or more, the measured difference was typically a third of that, so a ranking of metals is the calculation's, and may not hold in real contacts. The 25 electron barriers that were calculated at 0.6 eV or less, with 1.5 eV or more for holes, were 0.5 eV too low on average. About a fifth of the library was added after this comparison: most of its magnets, ordered alloys and semimetals, every crystal of over 24 atoms, and those with Pr, Nd or a noble gas. Eleven electron barriers with those metals, seven of them Cr's, were then 0.77 eV off, or 0.43 without Cr on BN, which was 2.2 eV too low. Three more were stopped unfinished.", "properties": {"electron barrier": {"bar": "missed, with an error in a change of substrate of 0.63 eV, against a bar of 0.40 and 1.31 for predicting no change", "least_change_taken_as_resolved": "0.65 eV"}, "hole barrier": {"bar": "missed, with an error in a change of substrate of 0.80 eV, against a bar of 0.40 and 1.71 for predicting no change", "least_change_taken_as_resolved": "0.8 eV"}}, "failed": {"a barrier's change between two metals on one substrate": "an error of 0.44 eV, against a bar of 0.40 and 0.38 for predicting no change", "work of separation": "an error in a change of 1.04 J/m², against a bar of 0.45 and 0.54 for predicting no change"}}, "known_limit": "Against measurements of liquid metals on crystals with a gap, this method's works of separation did worse than predicting no change. They are those of ideal, clean faces, and can be many times the measured ones, above all on diamond, SiC and nitrides.", "warnings": ["Nothing tests whether the two crystals would react, or whether this interface could be grown. Other faces, endings or oxygen contents can give very different values."], "caution": "Some of these results are doubtful; see the notes after them.", "substrate": {"formula": "HfO2", "space_group": "P4_2/nmc", "lattice_lengths_A": [3.564, 3.564, 5.152], "face": "(100)", "cells_in_the_ending": 1, "outer_planes_before_relaxing": "HfO₂, HfO₂ at 1.8 Å", "hse06_gap_eV": 6.3, "spin_orbit_coupling_included": true, "bare_ionisation_energy_eV": 7.18, "bare_electron_affinity_eV": 0.88}, "film": {"formula": "CaAg", "space_group": "Cmcm", "lattice_lengths_A": [3.979, 11.276, 4.695], "face": "(010)", "cells_in_the_ending": 1, "outer_planes_before_relaxing": "Ca, Ag at 0.8 Å, Ag at 2.4 Å", "bare_work_function_eV": 2.83}, "fit": "4 cells of CaAg(010) on 4 of HfO₂(100), with [10-1] along [011], in 73.5 Å² and 180 atoms; the film is strained by +1.9% and −3.6% in the plane and +1.0% along its normal", "values": {"electron_barrier_eV": 1.6, "hole_barrier_eV": 4.71, "work_of_separation_J_per_m2": 1.83, "shortest_distance_across_A": 2.24, "interface_dipole_eV": 0.35}, "standard_errors": {}, "definitions": {"electron_barrier_eV": "The substrate's conduction edge less the Fermi level.", "hole_barrier_eV": "The Fermi level less the substrate's valence edge.", "work_of_separation_J_per_m2": "The energy to part the interface into two relaxed slabs, with the film still strained.", "shortest_distance_across_A": "The shortest distance between an atom of the substrate and one of the film.", "interface_dipole_eV": "How far joining raises the film's levels against the substrate's, from where a common vacuum level puts them."}, "search": ["the learned potential PET-MAD, with D3's dispersion, relaxed 32 placings, and has a work of separation of 1.95 J/m² for this one", "HfO₂ ends, before relaxing and in one cell of its face, in HfO₂, HfO₂ at 1.8 Å", "CaAg ends, before relaxing and in one cell of its face, in Ca, Ag at 0.8 Å, Ag at 2.4 Å"], "other_endings": [], "bonding": "shortest distance across 2.24 Å (Ca–O, the film's atom first); contacts within 1.17 times their covalent radii and 0.7 Å of both atoms' shortest: Ca–O 10.9 per nm² at 2.24–2.41 Å, Ag–Hf 5.4 per nm² at 2.94–3.04 Å", "structure": {"cell_A": [[3.564, 5.152, 0.0], [-10.693, 5.152, 0.0], [0.0, 0.0, 48.0]], "symbols": "Hf O O Hf O O Hf O O Hf O O Hf O O Hf O O Hf O O Hf O O Hf O O Hf O O Hf O O Hf O O Hf O O Hf O O Hf O O Hf O O Hf O O Hf O O Hf O O Hf O O Hf O O Hf O O Hf O O Hf O O Hf O O Hf O O Hf O O Hf O O Hf O O Hf O O Hf O O Hf O O Hf O O Hf O O Hf O O Hf O O Hf O O Hf O O Hf O O Hf O O Hf O O Hf O O Hf O O Hf O O Ca Ag Ag Ca Ca Ag Ag Ca Ca Ag Ag Ca Ca Ag Ag Ca Ca Ag Ag Ca Ca Ag Ag Ca Ca Ag Ag Ca Ca Ag Ag Ca Ca Ag Ag Ca Ca Ag Ag Ca Ca Ag Ag Ca Ca Ag Ag Ca", "substrate_atoms": 132, "positions_from_the_learned_potential_A": [[-7.13, 7.2, 7.0], [-5.35, 6.06, 6.66], [-5.35, 8.49, 6.73], [-5.35, 4.68, 8.27], [-7.13, 5.85, 8.51], [-7.13, 8.47, 8.56], [-7.13, 7.67, 10.49], [-5.35, 6.72, 10.48], [-5.35, 9.29, 10.33], [-5.35, 5.15, 12.17], [-7.13, 6.19, 12.17], [-7.13, 8.77, 12.17], [-7.13, 7.73, 13.95], [-5.35, 6.69, 13.95], [-5.35, 9.27, 13.95], [-5.35, 5.15, 15.73], [-7.13, 6.19, 15.73], [-7.13, 8.77, 15.73], [-7.13, 7.73, 17.51], [-5.35, 6.69, 17.51], [-5.35, 9.27, 17.51], [-5.35, 5.15, 19.3], [-7.13, 6.19, 19.3], [-7.13, 8.77, 19.3], [-7.13, 7.69, 21.0], [-5.35, 6.66, 21.13], [-5.35, 9.24, 21.09], [-5.35, 4.98, 22.96], [-7.13, 6.09, 22.96], [-7.12, 8.7, 22.86], [-7.11, 7.54, 24.52], [-5.36, 6.37, 24.75], [-5.33, 8.92, 24.69], [-3.56, 7.2, 7.0], [-1.78, 6.06, 6.66], [-5.35, 3.34, 6.73], [-1.78, 4.68, 8.27], [-3.56, 5.85, 8.51], [-3.57, 8.47, 8.56], [-3.56, 7.67, 10.49], [-1.78, 6.72, 10.48], [-5.35, 4.14, 10.33], [-1.78, 5.15, 12.17], [-3.56, 6.19, 12.17], [-7.13, 3.61, 12.17], [-3.56, 7.73, 13.95], [-1.78, 6.69, 13.95], [-5.35, 4.11, 13.95], [-1.78, 5.15, 15.73], [-3.56, 6.19, 15.73], [-7.13, 3.61, 15.73], [-3.56, 7.73, 17.51], [-1.78, 6.69, 17.51], [-5.35, 4.11, 17.51], [-1.78, 5.15, 19.3], [-3.56, 6.19, 19.3], [-7.13, 3.61, 19.3], [-3.56, 7.69, 21.0], [-1.78, 6.66, 21.13], [-5.35, 4.09, 21.09], [-1.78, 4.98, 22.96], [-3.57, 6.08, 22.97], [-7.14, 3.54, 22.85], [-3.57, 7.52, 24.51], [-1.77, 6.39, 24.73], [-5.36, 3.74, 24.65], [-0.0, 2.05, 7.0], [-8.91, 6.06, 6.66], [1.78, 3.34, 6.73], [-8.91, 4.68, 8.27], [0.0, 0.69, 8.51], [-0.0, 3.31, 8.56], [0.0, 2.52, 10.49], [-8.91, 6.72, 10.48], [1.78, 4.14, 10.33], [-8.91, 5.15, 12.17], [0.0, 1.04, 12.17], [0.0, 3.61, 12.17], [0.0, 2.58, 13.95], [-8.91, 6.69, 13.95], [1.78, 4.11, 13.95], [-8.91, 5.15, 15.73], [0.0, 1.04, 15.73], [0.0, 3.61, 15.73], [0.0, 2.58, 17.51], [-8.91, 6.69, 17.51], [1.78, 4.11, 17.51], [-8.91, 5.15, 19.3], [0.0, 1.04, 19.3], [0.0, 3.61, 19.3], [0.0, 2.54, 21.0], [-8.91, 6.66, 21.14], [1.79, 4.09, 21.09], [-8.9, 4.98, 22.97], [-0.0, 0.93, 22.97], [-0.01, 3.54, 22.84], [-0.02, 2.37, 24.51], [-8.9, 6.41, 24.74], [1.77, 3.74, 24.66], [-3.56, 2.05, 7.0], [-1.78, 0.91, 6.66], [-1.78, 3.34, 6.73], [1.78, 4.68, 8.27], [0.0, 5.85, 8.51], [-3.57, 3.31, 8.56], [-3.56, 2.52, 10.49], [-1.78, 1.57, 10.48], [-1.78, 4.14, 10.33], [1.78, 5.15, 12.17], [-0.0, 6.19, 12.17], [-3.56, 3.61, 12.17], [-3.56, 2.58, 13.95], [-1.78, 1.54, 13.95], [-1.78, 4.11, 13.95], [1.78, 5.15, 15.73], [-0.0, 6.19, 15.73], [-3.56, 3.61, 15.73], [-3.56, 2.58, 17.51], [-1.78, 1.54, 17.51], [-1.78, 4.11, 17.51], [1.78, 5.15, 19.3], [-0.0, 6.19, 19.3], [-3.56, 3.61, 19.3], [-3.56, 2.54, 21.0], [-1.78, 1.51, 21.12], [-1.78, 4.09, 21.09], [1.77, 4.98, 22.96], [0.0, 6.09, 22.94], [-3.56, 3.54, 22.85], [-3.56, 2.39, 24.51], [-1.8, 1.22, 24.74], [-1.77, 3.76, 24.68], [-1.08, 3.72, 41.34], [1.59, 2.44, 40.54], [-0.64, 1.79, 38.91], [1.14, 4.36, 38.13], [-0.64, 1.79, 35.72], [1.14, 4.37, 34.93], [3.37, 5.01, 33.27], [1.59, 2.43, 32.48], [-1.33, 3.49, 30.12], [1.64, 2.77, 29.34], [-0.3, 2.29, 27.52], [-8.88, 5.12, 26.58], [-6.43, 6.3, 41.34], [-3.75, 5.01, 40.54], [-5.98, 4.37, 38.91], [-4.2, 6.94, 38.13], [-5.99, 4.37, 35.72], [-4.2, 6.94, 34.93], [-1.98, 7.59, 33.27], [-3.76, 5.01, 32.48], [-6.4, 6.33, 30.11], [-3.73, 5.04, 29.19], [-3.83, 7.38, 27.51], [-1.78, 5.08, 26.57], [-1.97, 7.59, 41.34], [0.7, 6.3, 40.54], [-1.53, 5.66, 38.91], [-3.31, 3.08, 38.13], [-1.53, 5.65, 35.72], [-3.31, 3.08, 34.93], [-1.09, 3.72, 33.27], [0.7, 6.3, 32.48], [-1.88, 7.56, 29.92], [0.62, 5.63, 29.38], [-3.33, 2.55, 27.63], [1.76, 4.92, 26.55], [3.37, 5.01, 41.34], [-4.64, 8.88, 40.54], [-6.88, 8.23, 38.91], [-8.66, 5.65, 38.13], [-6.88, 8.23, 35.72], [-8.66, 5.65, 34.93], [-6.43, 6.3, 33.27], [-4.65, 8.87, 32.48], [3.51, 5.14, 30.04], [-4.6, 9.06, 29.43], [-6.86, 7.84, 27.6], [-5.38, 4.87, 26.56]], "relaxed_positions_A": [[-7.13, 7.2, 7.0], [-5.35, 6.06, 6.66], [-5.35, 8.49, 6.73], [-5.35, 4.68, 8.27], [-7.13, 5.85, 8.51], [-7.13, 8.47, 8.56], [-7.13, 7.67, 10.49], [-5.35, 6.72, 10.48], [-5.35, 9.29, 10.33], [-5.35, 5.15, 12.17], [-7.13, 6.19, 12.17], [-7.13, 8.77, 12.17], [-7.13, 7.73, 13.95], [-5.35, 6.69, 13.95], [-5.35, 9.27, 13.95], [-5.35, 5.15, 15.73], [-7.13, 6.19, 15.73], [-7.13, 8.77, 15.73], [-7.13, 7.73, 17.51], [-5.35, 6.69, 17.51], [-5.35, 9.27, 17.51], [-5.35, 5.15, 19.3], [-7.13, 6.19, 19.3], [-7.13, 8.77, 19.3], [-7.13, 7.7, 21.03], [-5.35, 6.7, 21.05], [-5.35, 9.28, 21.09], [-5.35, 4.96, 23.0], [-7.13, 6.1, 22.9], [-7.12, 8.7, 22.88], [-7.1, 7.51, 24.53], [-5.36, 6.34, 24.71], [-5.33, 8.9, 24.7], [-3.56, 7.2, 7.0], [-1.78, 6.06, 6.66], [-5.35, 3.34, 6.73], [-1.78, 4.68, 8.27], [-3.56, 5.85, 8.51], [-3.57, 8.47, 8.56], [-3.56, 7.67, 10.49], [-1.78, 6.72, 10.48], [-5.35, 4.14, 10.33], [-1.78, 5.15, 12.17], [-3.56, 6.19, 12.17], [-7.13, 3.61, 12.17], [-3.56, 7.73, 13.95], [-1.78, 6.69, 13.95], [-5.35, 4.11, 13.95], [-1.78, 5.15, 15.73], [-3.56, 6.19, 15.73], [-7.13, 3.61, 15.73], [-3.56, 7.73, 17.51], [-1.78, 6.69, 17.51], [-5.35, 4.11, 17.51], [-1.78, 5.15, 19.3], [-3.56, 6.19, 19.3], [-7.13, 3.61, 19.3], [-3.57, 7.7, 21.03], [-1.78, 6.71, 21.05], [-5.35, 4.13, 21.09], [-1.77, 4.97, 23.0], [-3.57, 6.09, 22.91], [-7.14, 3.54, 22.86], [-3.58, 7.49, 24.52], [-1.76, 6.36, 24.7], [-5.36, 3.72, 24.66], [-0.0, 2.05, 7.0], [-8.91, 6.06, 6.66], [1.78, 3.34, 6.73], [-8.91, 4.68, 8.27], [0.0, 0.69, 8.51], [-0.0, 3.31, 8.56], [0.0, 2.52, 10.49], [-8.91, 6.72, 10.48], [1.78, 4.14, 10.33], [-8.91, 5.15, 12.17], [0.0, 1.04, 12.17], [0.0, 3.61, 12.17], [0.0, 2.58, 13.95], [-8.91, 6.69, 13.95], [1.78, 4.11, 13.95], [-8.91, 5.15, 15.73], [0.0, 1.04, 15.73], [0.0, 3.61, 15.73], [0.0, 2.58, 17.51], [-8.91, 6.69, 17.51], [1.78, 4.11, 17.51], [-8.91, 5.15, 19.3], [0.0, 1.04, 19.3], [0.0, 3.61, 19.3], [0.0, 2.55, 21.03], [-8.91, 6.71, 21.05], [1.79, 4.13, 21.1], [-8.91, 4.96, 23.02], [-0.0, 0.94, 22.91], [-0.01, 3.54, 22.86], [-0.02, 2.35, 24.52], [-8.9, 6.37, 24.71], [1.77, 3.72, 24.68], [-3.56, 2.05, 7.0], [-1.78, 0.91, 6.66], [-1.78, 3.34, 6.73], [1.78, 4.68, 8.27], [0.0, 5.85, 8.51], [-3.57, 3.31, 8.56], [-3.56, 2.52, 10.49], [-1.78, 1.57, 10.48], [-1.78, 4.14, 10.33], [1.78, 5.15, 12.17], [0.0, 6.19, 12.17], [-3.56, 3.61, 12.17], [-3.56, 2.58, 13.95], [-1.78, 1.54, 13.95], [-1.78, 4.11, 13.95], [1.78, 5.15, 15.73], [0.0, 6.19, 15.73], [-3.56, 3.61, 15.73], [-3.56, 2.58, 17.51], [-1.78, 1.54, 17.51], [-1.78, 4.11, 17.51], [1.78, 5.15, 19.3], [0.0, 6.19, 19.3], [-3.56, 3.61, 19.3], [-3.56, 2.54, 21.03], [-1.78, 1.55, 21.04], [-1.78, 4.13, 21.09], [1.78, 4.95, 23.01], [0.01, 6.1, 22.88], [-3.56, 3.55, 22.86], [-3.55, 2.36, 24.53], [-1.8, 1.19, 24.71], [-1.77, 3.74, 24.68], [-1.06, 3.71, 41.37], [1.61, 2.42, 40.57], [-0.62, 1.78, 38.94], [1.16, 4.35, 38.16], [-0.62, 1.78, 35.75], [1.16, 4.35, 34.96], [3.39, 5.0, 33.3], [1.61, 2.42, 32.51], [-1.31, 3.5, 30.12], [1.66, 2.81, 29.32], [-0.28, 2.28, 27.48], [-8.87, 5.14, 26.63], [-6.41, 6.28, 41.37], [-3.73, 5.0, 40.57], [-5.96, 4.36, 38.94], [-4.18, 6.93, 38.16], [-5.97, 4.35, 35.75], [-4.19, 6.93, 34.96], [-1.96, 7.57, 33.3], [-3.74, 5.0, 32.51], [-6.41, 6.3, 30.11], [-3.71, 5.04, 29.18], [-3.81, 7.36, 27.45], [-1.76, 5.08, 26.61], [-1.95, 7.57, 41.37], [0.72, 6.29, 40.57], [-1.51, 5.64, 38.94], [-3.29, 3.06, 38.16], [-1.51, 5.64, 35.75], [-3.29, 3.06, 34.96], [-1.07, 3.71, 33.3], [0.72, 6.29, 32.51], [-1.85, 7.56, 29.92], [0.67, 5.71, 29.39], [-3.32, 2.54, 27.55], [1.75, 4.87, 26.61], [3.39, 5.0, 41.37], [-4.63, 8.86, 40.57], [-6.86, 8.22, 38.94], [-8.64, 5.64, 38.16], [-6.86, 8.22, 35.75], [-8.64, 5.64, 34.96], [-6.41, 6.29, 33.3], [-4.63, 8.86, 32.51], [3.55, 5.14, 30.05], [-4.6, 8.96, 29.42], [-6.85, 7.79, 27.53], [-5.39, 4.85, 26.6]], "largest_force_eV_per_A": 0.019}, "notes_on_the_results": {"warnings": ["The interface has rearranged, moving an atom of Ag in CaAg by 2.7 Å. The work includes that, and another search could end elsewhere."]}, "run_times": ["structure search with the learned potential PET-MAD and D3 (180 atoms): 475 s on 16 vCPUs (AMD EPYC).", "r²SCAN+rVV10 potentials and edges of a bulk crystal in our DFT code (6 atoms): 4 s on 16 vCPUs (AMD EPYC).", "HSE06 band edges of a bulk crystal in our DFT code (6 atoms): 7 s on 16 vCPUs (AMD EPYC).", "r²SCAN+rVV10 relaxation of a slab in our DFT code, 2 runs (180 atoms): 8,516 to 8,836 s each on 16 vCPUs (AMD EPYC).", "r²SCAN+rVV10 relaxation of a slab in our DFT code, 2 runs (48 to 180 atoms): 103 to 2,869 s each on 16 vCPUs (AMD EPYC).", "r²SCAN+rVV10 single point of a slab in our DFT code (180 atoms): 1,530 s on 60 vCPUs (AMD EPYC).", "r²SCAN+rVV10 relaxation of a slab in our DFT code (132 atoms): 174 s on 16 vCPUs (AMD EPYC).", "r²SCAN+rVV10 single point of a slab in our DFT code (132 atoms): 370 s on 16 vCPUs (Intel Xeon).", "r²SCAN+rVV10 single point of a slab in our DFT code (48 atoms): 185 s on 16 vCPUs (AMD EPYC)."]}